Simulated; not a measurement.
{"series": "Single impacts of H at 25 eV on bare faces of the class: layered, along the normal, aimed at a point 0.1 Å from the highest atom of the first element in the host's formula", "what_changes": "the material or face, and with it the cell", "about": "These values are gathered from the members' own records, and the series may have further members that aren't given here. A pair of members is compared in the methods that have both. The methods disagree on it if two put it in opposite orders, each by more than any stated margin, and it's otherwise too close to tell if one is within that margin. Signs are counted likewise. A percentage is null where the mean size is within the margin. Agreement between methods doesn't show that they're right.", "quantities": [{"quantity": "the share of its energy that the projectile takes away, in %", "methods_and_checks": ["Each value is from one trajectory of a neutral atom into a slab at rest, by Born–Oppenheimer dynamics in VASP in the functional that is named. It hasn't been checked against measurements. The periodic cells are small, which can change what leaves and the damage. Such cells were tested against much larger ones with Ar, on a learned potential. Where either cell lost an atom off its top, both lost as many in about 70%. The counts of broken bonds differed by 28% of their mean. Bonds are judged by distance."], "members": [{"member": "a free monolayer of h-BN", "note": "In r²SCAN: The H is reflected, and keeps 18.98 eV (75.9% of its energy). Nothing else leaves within 142 fs. No bond is left broken or new.", "r²SCAN": 75.9}, {"member": "a free sheet of graphene", "note": "In r²SCAN: The H is reflected, and keeps 18.63 eV (74.5% of its energy). Nothing else leaves within 77 fs. No bond is left broken or new. Its own record lists a doubt.", "r²SCAN": 74.5}, {"member": "a monolayer of MoS₂", "note": "In r²SCAN: The H is reflected, and keeps 23.96 eV (95.8% of its energy). Nothing else leaves within 75 fs. No bond is left broken or new.", "r²SCAN": 95.8}, {"member": "a monolayer of WSe₂", "note": "In r²SCAN: The H is reflected, and keeps 24.46 eV (97.9% of its energy). Nothing else leaves within 76 fs. No bond is left broken or new.", "r²SCAN": 97.9}, {"member": "a monolayer of WS₂", "note": "In r²SCAN: The H is reflected, and keeps 24.46 eV (97.8% of its energy). Nothing else leaves within 75 fs. No bond is left broken or new. Its own record lists a doubt.", "r²SCAN": 97.8}]}, {"quantity": "the projectile's greatest depth beneath the host's highest atom, in Å", "methods_and_checks": ["Each value is from one trajectory of a neutral atom into a slab at rest, by Born–Oppenheimer dynamics in VASP in the functional that is named. It hasn't been checked against measurements."], "members": [{"member": "a free monolayer of h-BN", "r²SCAN": -0.51}, {"member": "a free sheet of graphene", "note": "Its own record lists a doubt.", "r²SCAN": -0.49}, {"member": "a monolayer of MoS₂", "r²SCAN": 0.77}, {"member": "a monolayer of WSe₂", "r²SCAN": 0.85}, {"member": "a monolayer of WS₂", "note": "Its own record lists a doubt.", "r²SCAN": 0.75}]}, {"quantity": "the greatest kinetic energy of any of the slab's atoms, in eV", "methods_and_checks": ["Each value is from one trajectory of a neutral atom into a slab at rest, by Born–Oppenheimer dynamics in VASP in the functional that is named. It hasn't been checked against measurements."], "members": [{"member": "a free monolayer of h-BN", "r²SCAN": 5.87}, {"member": "a free sheet of graphene", "note": "Its own record lists a doubt.", "r²SCAN": 5.62}, {"member": "a monolayer of MoS₂", "r²SCAN": 1.02}, {"member": "a monolayer of WSe₂", "r²SCAN": 0.54}, {"member": "a monolayer of WS₂", "note": "Its own record lists a doubt.", "r²SCAN": 0.54}]}, {"quantity": "the potential energy at the step with the greatest force on the projectile, in eV", "methods_and_checks": ["Single points in VASP on structures from one r²SCAN trajectory for each member, counted from the slab at rest and the projectile far away. All the methods share those structures, and what an impact leaves is partly chance, so their agreement doesn't make a jump between members a trend. No such energy has been checked against a measurement."], "members": [{"member": "a free monolayer of h-BN", "r²SCAN": 22.78, "r²SCAN+rVV10": 22.76, "PBEsol": 22.48, "RPBE": 22.8}, {"member": "a free sheet of graphene", "note": "Its own record lists a doubt.", "r²SCAN": 22.35, "r²SCAN+rVV10": 22.34, "PBEsol": 22.32, "RPBE": 22.59}, {"member": "a monolayer of MoS₂", "r²SCAN": 24.51, "r²SCAN+rVV10": 24.49, "PBEsol": 24.42, "RPBE": 24.77}, {"member": "a monolayer of WSe₂", "r²SCAN": 24.67, "r²SCAN+rVV10": 24.65, "PBEsol": 24.63, "RPBE": 25.13}, {"member": "a monolayer of WS₂", "note": "Its own record lists a doubt.", "r²SCAN": 24.43, "r²SCAN+rVV10": 24.41, "PBEsol": 24.35, "RPBE": 24.85}], "agreement": {"margin": 0.2, "all methods": {"on_each_member's_sign": {"agree": 5, "disagree": 0}, "on_each_pair's_order": {"agree": 7, "disagree": 0, "too_close_to_tell": 3}}, "r²SCAN+rVV10 against r²SCAN": {"on_each_member's_sign": {"agree": 5, "disagree": 0}, "on_each_pair's_order": {"agree": 8, "disagree": 0, "too_close_to_tell": 2}, "mean_difference": -0.018, "mean_absolute_difference_as_percent_of_the_mean_size": 0.1, "mean_absolute_difference_in_changes_between_members_as_percent_of_their_mean_size": 0.3}, "PBEsol against r²SCAN": {"on_each_member's_sign": {"agree": 5, "disagree": 0}, "on_each_pair's_order": {"agree": 7, "disagree": 0, "too_close_to_tell": 3}, "mean_difference": -0.108, "mean_absolute_difference_as_percent_of_the_mean_size": 0.5, "mean_absolute_difference_in_changes_between_members_as_percent_of_their_mean_size": 9.3}, "RPBE against r²SCAN": {"on_each_member's_sign": {"agree": 5, "disagree": 0}, "on_each_pair's_order": {"agree": 8, "disagree": 0, "too_close_to_tell": 2}, "mean_difference": 0.28, "mean_absolute_difference_as_percent_of_the_mean_size": 1.2, "mean_absolute_difference_in_changes_between_members_as_percent_of_their_mean_size": 16.6}}}]}